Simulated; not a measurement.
{"series": "O replaced by 2 X (0.7 per nm², or 1/8 for each (1×1) cell of the unreconstructed face), on bare wurtzite ZnO(10-10)", "what_changes": "the halogen X", "about": "These values are gathered from the members' own records, and the series may have further members that aren't given here. A pair of members is compared in the methods that have both. The methods disagree on it if two put it in opposite orders, each by more than any stated margin, and it's otherwise too close to tell if one is within that margin. Signs are counted likewise. A percentage is null where the mean size is within the margin. Agreement between methods doesn't show that they're right.", "quantities": [{"quantity": "the mean energy of O(surface) + 2 HX(g) → 2 X(surface) + H₂O(g), in eV", "methods_and_checks": ["r²SCAN+rVV10, on the lowest structures that a search on learned potentials and DFT's relaxations found. A mean or a change counts from the starting surface. RPBE, rev-vdW-DF2 and HSE06 are single points on the r²SCAN+rVV10 structures and lattice, and of those only rev-vdW-DF2 has dispersion. The cell keeps the untreated lattice, so a modified layer can be strained. Energies have no zero-point, thermal or spin–orbit terms, and none is a barrier. These values haven't been checked against measurements."], "members": [{"member": "F", "note": "The added atoms lie on the surface, and break none of its back bonds.", "r²SCAN+rVV10": -1.7, "RPBE": -1.36, "rev-vdW-DF2": -1.46, "HSE06": -1.54}, {"member": "Cl", "note": "The added atoms lie on the surface, and break none of its back bonds.", "r²SCAN+rVV10": -2.52, "RPBE": -1.85, "rev-vdW-DF2": -2.25, "HSE06": -2.28}, {"member": "Br", "note": "The added atoms lie on the surface, and break none of its back bonds. New bonds among the surface's own atoms: 1 Zn–O.", "r²SCAN+rVV10": -2.79, "RPBE": -2.08, "rev-vdW-DF2": -2.5, "HSE06": -2.52}], "agreement": {"margin": 0.03, "all methods": {"on_each_member's_sign": {"agree": 3, "disagree": 0}, "on_each_pair's_order": {"agree": 3, "disagree": 0}}, "RPBE against r²SCAN+rVV10": {"on_each_member's_sign": {"agree": 3, "disagree": 0}, "on_each_pair's_order": {"agree": 3, "disagree": 0}, "mean_difference": 0.573, "mean_absolute_difference_as_percent_of_the_mean_size": 24.5, "mean_absolute_difference_in_changes_between_members_as_percent_of_their_mean_size": 33.9}, "rev-vdW-DF2 against r²SCAN+rVV10": {"on_each_member's_sign": {"agree": 3, "disagree": 0}, "on_each_pair's_order": {"agree": 3, "disagree": 0}, "mean_difference": 0.267, "mean_absolute_difference_as_percent_of_the_mean_size": 11.4, "mean_absolute_difference_in_changes_between_members_as_percent_of_their_mean_size": 4.6}, "HSE06 against r²SCAN+rVV10": {"on_each_member's_sign": {"agree": 3, "disagree": 0}, "on_each_pair's_order": {"agree": 3, "disagree": 0}, "mean_difference": 0.223, "mean_absolute_difference_as_percent_of_the_mean_size": 9.6, "mean_absolute_difference_in_changes_between_members_as_percent_of_their_mean_size": 10.1}}}, {"quantity": "the rise of the vacuum level over the slab's inside, in eV", "methods_and_checks": ["r²SCAN+rVV10, on the lowest structures that a search on learned potentials and DFT's relaxations found. A mean or a change counts from the starting surface. RPBE, rev-vdW-DF2 and HSE06 are single points on the r²SCAN+rVV10 structures and lattice, and of those only rev-vdW-DF2 has dispersion. The cell keeps the untreated lattice, so a modified layer can be strained. Energies have no zero-point, thermal or spin–orbit terms, and none is a barrier. These values haven't been checked against measurements."], "members": [{"member": "F", "r²SCAN+rVV10": 0.23, "RPBE": 0.23, "rev-vdW-DF2": 0.22, "HSE06": 0.24}, {"member": "Cl", "r²SCAN+rVV10": 0.3, "RPBE": 0.3, "rev-vdW-DF2": 0.27, "HSE06": 0.33}, {"member": "Br", "r²SCAN+rVV10": 0.26, "RPBE": 0.27, "rev-vdW-DF2": 0.22, "HSE06": 0.3}], "agreement": {"margin": 0.03, "all methods": {"on_each_member's_sign": {"agree": 3, "disagree": 0}, "on_each_pair's_order": {"agree": 1, "disagree": 0, "too_close_to_tell": 2}}, "RPBE against r²SCAN+rVV10": {"on_each_member's_sign": {"agree": 3, "disagree": 0}, "on_each_pair's_order": {"agree": 1, "disagree": 0, "too_close_to_tell": 2}, "mean_difference": 0.00333, "mean_absolute_difference_as_percent_of_the_mean_size": 1.3, "mean_absolute_difference_in_changes_between_members_as_percent_of_their_mean_size": 14.3}, "rev-vdW-DF2 against r²SCAN+rVV10": {"on_each_member's_sign": {"agree": 3, "disagree": 0}, "on_each_pair's_order": {"agree": 2, "disagree": 0, "too_close_to_tell": 1}, "mean_difference": -0.0267, "mean_absolute_difference_as_percent_of_the_mean_size": 10.1, "mean_absolute_difference_in_changes_between_members_as_percent_of_their_mean_size": 42.9}, "HSE06 against r²SCAN+rVV10": {"on_each_member's_sign": {"agree": 3, "disagree": 0}, "on_each_pair's_order": {"agree": 1, "disagree": 0, "too_close_to_tell": 2}, "mean_difference": 0.0267, "mean_absolute_difference_as_percent_of_the_mean_size": 10.1, "mean_absolute_difference_in_changes_between_members_as_percent_of_their_mean_size": 42.9}}}, {"quantity": "the energy to take off ZnX₂(g), in eV", "methods_and_checks": ["r²SCAN+rVV10. Each value is one local removal from the lowest structure that a search found, with ligands from within 5 Å. What stays behind was only relaxed, so a value is an upper bound, and can jump by several eV between members with the atom that was within reach and how well its hole heals. All the methods share those structures, so their agreement doesn't make such a jump a trend in etching. None has been checked against a measurement. RPBE, rev-vdW-DF2 and HSE06 are single points on the r²SCAN+rVV10 structures and lattice, and of those only rev-vdW-DF2 has dispersion. The cell keeps the untreated lattice, so a modified layer can be strained. Energies have no zero-point, thermal or spin–orbit terms, and none is a barrier."], "members": [{"member": "F", "note": "Bonds cut: 2 Zn–O and 3 Zn–F. It had 2 of its 2 ligands already.", "r²SCAN+rVV10": 4.42, "RPBE": 2.47, "rev-vdW-DF2": 3.58, "HSE06": 3.68}, {"member": "Cl", "note": "Bonds cut: 2 Zn–O and 3 Zn–Cl. It had 2 of its 2 ligands already.", "r²SCAN+rVV10": 3.92, "RPBE": 1.74, "rev-vdW-DF2": 3.16, "HSE06": 2.99}, {"member": "Br", "note": "Bonds cut: 3 Zn–O and 4 Zn–Br. It had 1 of its 2 ligands, and took 1 from other atoms.", "r²SCAN+rVV10": 3.85, "RPBE": 1.64, "rev-vdW-DF2": 3.08, "HSE06": 2.86}], "agreement": {"margin": 0.03, "all methods": {"on_each_member's_sign": {"agree": 3, "disagree": 0}, "on_each_pair's_order": {"agree": 3, "disagree": 0}}, "RPBE against r²SCAN+rVV10": {"on_each_member's_sign": {"agree": 3, "disagree": 0}, "on_each_pair's_order": {"agree": 3, "disagree": 0}, "mean_difference": -2.11, "mean_absolute_difference_as_percent_of_the_mean_size": 52.0, "mean_absolute_difference_in_changes_between_members_as_percent_of_their_mean_size": 45.6}, "rev-vdW-DF2 against r²SCAN+rVV10": {"on_each_member's_sign": {"agree": 3, "disagree": 0}, "on_each_pair's_order": {"agree": 3, "disagree": 0}, "mean_difference": -0.79, "mean_absolute_difference_as_percent_of_the_mean_size": 19.4, "mean_absolute_difference_in_changes_between_members_as_percent_of_their_mean_size": 14.0}, "HSE06 against r²SCAN+rVV10": {"on_each_member's_sign": {"agree": 3, "disagree": 0}, "on_each_pair's_order": {"agree": 3, "disagree": 0}, "mean_difference": -0.887, "mean_absolute_difference_as_percent_of_the_mean_size": 21.8, "mean_absolute_difference_in_changes_between_members_as_percent_of_their_mean_size": 43.9}}}]}